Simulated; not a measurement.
{"material": "F-43m BeS(100) on P2₁/c Ag₂SiS₃(001)", "family": "junctions of semiconductors and insulators", "design": {"substrate": "Ag2SiS3", "film": "BeS", "fit": 1}, "method": "One abrupt interface between two stoichiometric slabs in vacuum, at 0 K, with the film strained to the substrate. Indices are on the axes of each space group's standard setting. Each crystal was relaxed beforehand in r²SCAN+rVV10 in VASP. The learned potential PET-MAD ranked its faces and endings, and with D3 chose the arrangement, and but for magnetic metals and some other magnets set the film's thinning and inner displacements and each slab's far face, which DFT holds as they are. r²SCAN+rVV10 in our DFT code (PAW, 480 eV, dipole correction) relaxed up to 6 Å on each side of the interface, and the same atoms of each slab alone, for up to three pairs of endings. The values are those of the pair with the highest work of separation less the cost of its two cuts, which is the potential's less what the bare slabs gain in DFT. Band edges are those of the unstrained bulk crystals in HSE06, plus any spin–orbit shift from r²SCAN in VASP, lined up by the atoms' potentials in each slab's middle, and followed to the interface along any field there.", "check_against_measurements": {"summary": "The valence offsets were compared with published measurements on 103 pairs, whatever face was measured, and the conduction offsets on 40, many of them derived from measured gaps. They were 0.91 and 0.93 eV off (root mean square). Half of the valence offsets were within 0.38 eV, but 19 missed by over 1 eV, and the worst by 3.9 eV. Sorted afterwards, those with a face that is said to be made neutral by a partly filled plane, or with a warning of a field, did no better than predicting no change, and those with a gap of over 6 eV were about 1.2 eV off. The work and the dipole are unchecked. About a fifth of the library was added after this comparison: most of its magnets, ordered alloys and semimetals, every crystal of over 24 atoms, and those with Pr, Nd or a noble gas.", "properties": {"valence offset": {"bar": "missed, with a mean error in a change of 0.92 eV, against a bar of 0.35 and 1.76 for predicting no change", "least_change_taken_as_resolved": "0.95 eV"}, "conduction offset": {"bar": "missed, with a mean error in a change of 0.70 eV, against a bar of 0.35 and 1.42 for predicting no change", "least_change_taken_as_resolved": "0.95 eV"}}}, "known_limit": "Our DFT code often warns that a k-mesh, which is shifted off Γ, lacks the crystal's symmetry. For 107 bulk crystals with that warning, the HSE06 gaps were within 0.1 eV of VASP's. Its effect on the slabs is untested.", "warnings": ["Nothing tests how far the two crystals would react in time, or whether this interface could be grown. Other faces, endings or oxygen contents can give very different values."], "caution": "Some of these results are doubtful; see the notes after them.", "substrate": {"formula": "Ag2SiS3", "space_group": "P2_1/c", "lattice_lengths_A": [6.587, 6.612, 13.043], "face": "(001)", "cells_in_the_ending": 1, "outer_planes_before_relaxing": "Ag, S₂ at 1.1 Å, Ag at 1.6 Å, Si₂S at 2.8 Å (the cut goes through a plane of Ag₂, and leaves it partly filled, with Ag)", "on_the_relaxed_bare_face": "each element's outermost atom lies at a depth of 0.0 Å for Ag, 0.2 Å for S and 2.0 Å for Si", "hse06_gap_eV": 2.51, "r2scan_rvv10_gap_without_spin_orbit_coupling_eV": 1.82, "spin_orbit_coupling_included": true, "bare_ionisation_energy_eV": 6.14, "bare_electron_affinity_eV": 3.63}, "film": {"formula": "BeS", "space_group": "F-43m", "lattice_lengths_A": [4.865, 4.865, 4.865], "face": "(100)", "cells_in_the_ending": 2, "outer_planes_before_relaxing": "Be, S₂ at 1.2 Å, Be₂ at 2.4 Å", "on_the_relaxed_bare_face": "each element's outermost atom lies at a depth of 0.0 Å for Be and 0.3 Å for S", "note": "The lattice lengths are the unstrained crystal's, and the bare levels the strained film's.", "hse06_gap_eV": 4.08, "r2scan_rvv10_gap_without_spin_orbit_coupling_eV": 3.53, "spin_orbit_coupling_included": false, "bare_ionisation_energy_eV": 6.12, "bare_electron_affinity_eV": 2.05}, "fit": "4 cells of BeS(100) on 1 of Ag₂SiS₃(001), with [01-1] along [100], in 43.6 Å² and 112 atoms; the film is strained by −3.9% and −4.2% in the plane and +3.4% along its normal", "values": {"valence_offset_eV": 0.33, "conduction_offset_eV": 1.9, "work_of_separation_J_per_m2": 1.09, "shortest_distance_across_A": 2.04, "interface_dipole_eV": 0.32, "alignment": "staggered (type II), with the lower conduction edge in Ag₂SiS₃ and the higher valence edge in BeS"}, "standard_errors": {"work_of_separation_J_per_m2": 0.01, "valence_offset_eV": 0.02, "conduction_offset_eV": 0.02, "interface_dipole_eV": 0.01, "shortest_distance_across_A": 0.01}, "definitions": {"valence_offset_eV": "The film's valence edge less the substrate's.", "conduction_offset_eV": "The film's conduction edge less the substrate's.", "work_of_separation_J_per_m2": "The energy to part the interface into two relaxed slabs, with the film still strained.", "shortest_distance_across_A": "The shortest distance between an atom of the substrate and one of the film.", "interface_dipole_eV": "How far joining raises the film's levels against the substrate's, from where a common vacuum level puts them.", "standard_errors": "Rough allowances for tied endings, a field in a slab, charge in r²SCAN's bands or a semimetal's gap on the k-mesh. They aren't statistical, and leave out the method's own error."}, "search": ["the learned potential PET-MAD, with D3's dispersion, relaxed 32 placings of 4 pairs of endings, and has a work of separation of 1.19 J/m² for this one", "Ag₂SiS₃ ends, before relaxing and in one cell of its face, in Ag, S₂ at 1.1 Å, Ag at 1.6 Å, Si₂S at 2.8 Å (the cut goes through a plane of Ag₂, and leaves it partly filled, with Ag)", "BeS(100) is made neutral by a partly filled outer plane, and ends, before relaxing and in 2 cells of its face, in Be, S₂ at 1.2 Å, Be₂ at 2.4 Å"], "other_endings": ["in the same DFT with Ag₂SiS₃ ending in Ag, S₂ at 1.2 Å, Ag at 1.7 Å, Si₂S at 2.8 Å (the cut goes through a plane of Ag₂, and leaves it partly filled, with Ag), which ranks 0.01 J/m² behind: valence offset +0.30 eV, conduction offset +1.87 eV, dipole +0.30 eV and work of separation 1.07 J/m², with a bare ionisation energy of 6.12 eV for Ag₂SiS₃ and Be–S nearest across (its joined cell's furthest atom, of Ag, moved 1.76 Å; less sure, for a rearranged joined cell)", "in the same DFT with BeS ending in S, Be₂ at 1.2 Å, S₂ at 2.4 Å, which ranks 0.65 J/m² behind: valence offset −2.69 eV, conduction offset −1.12 eV, dipole −0.26 eV and work of separation 0.38 J/m², with a bare ionisation energy of 8.57 eV for BeS and S–Ag nearest across (its joined cell's furthest atom, of Ag, moved 0.51 Å)", "another pair of endings ties with the first, in this ranking or in the potential's alone, so its values could have come first"], "bonding": "shortest distance across 2.04 Å (Be–S, the film's atom first); contacts within 1.17 times their covalent radii and 0.7 Å of both atoms' shortest: Be–S 4.6 per nm² at 2.04–2.05 Å, S–Ag 9.2 per nm² at 2.54–2.59 Å", "structure": {"cell_A": [[6.587, 0.0, 0.0], [0.0, 6.612, 0.0], [0.0, 0.0, 56.0]], "symbols": "Ag S S Ag S Si Si S Ag S S Ag Ag S S Ag S Si Si S Ag S S Ag Ag S S Ag S Si Si S Ag S S Ag Ag S S Ag S Si Si S Ag S S Ag Be S S Be Be S S Be Be S S Be Be S S Be Be S S Be Be S S Be Be S S Be Be S S Be Be S S Be Be S S Be Be S S Be Be S S Be Be S S Be Be S S Be Be S S Be Be S S Be", "substrate_atoms": 48, "positions_from_the_learned_potential_A": [[4.3, 3.22, 7.16], [6.16, 1.69, 7.32], [2.57, 4.85, 7.29], [0.42, 3.92, 8.16], [3.1, 1.19, 8.95], [5.28, 1.07, 9.12], [3.23, 5.64, 9.11], [5.39, 5.54, 9.39], [1.72, 2.58, 10.53], [5.9, 2.01, 10.89], [2.27, 5.0, 10.87], [4.2, 3.53, 12.03], [0.81, 0.22, 12.06], [2.74, 1.68, 13.15], [5.68, 5.32, 13.21], [3.27, 5.88, 13.68], [6.18, 2.18, 14.65], [1.76, 2.28, 14.9], [6.29, 4.33, 14.94], [1.87, 4.44, 15.2], [4.78, 0.73, 16.16], [2.37, 1.29, 16.64], [5.31, 4.94, 16.69], [0.66, 6.39, 17.79], [3.86, 3.08, 17.82], [5.79, 1.63, 18.92], [2.14, 4.6, 18.97], [6.32, 4.04, 19.45], [2.65, 1.13, 20.41], [4.81, 1.03, 20.67], [2.76, 5.59, 20.71], [4.92, 5.48, 20.97], [1.24, 2.57, 21.93], [5.42, 2.01, 22.41], [1.77, 4.98, 22.46], [3.71, 3.53, 23.55], [0.32, 0.22, 23.59], [2.16, 1.74, 24.72], [5.34, 5.19, 24.7], [2.98, 5.99, 24.99], [5.8, 2.33, 26.66], [1.38, 2.36, 26.55], [5.98, 4.5, 26.56], [1.58, 4.55, 26.72], [5.32, 1.48, 29.0], [2.43, 1.36, 28.06], [4.96, 5.52, 28.07], [2.06, 5.46, 29.04], [2.04, 5.05, 48.84], [5.33, 3.56, 48.59], [5.33, 6.53, 48.58], [0.39, 3.38, 47.29], [0.39, 0.08, 47.29], [0.4, 5.04, 46.03], [3.68, 5.04, 46.03], [2.04, 5.04, 44.78], [5.33, 5.04, 44.78], [5.33, 3.39, 43.54], [5.33, 0.08, 43.54], [0.39, 3.39, 42.28], [0.39, 0.08, 42.28], [0.39, 5.04, 41.02], [3.69, 5.04, 41.02], [2.04, 5.04, 39.76], [5.33, 5.04, 39.76], [5.33, 3.39, 38.51], [5.33, 0.08, 38.51], [0.39, 3.39, 37.25], [0.39, 0.08, 37.25], [0.39, 5.04, 35.99], [3.69, 5.04, 35.99], [2.04, 5.04, 34.74], [5.34, 5.04, 34.74], [5.34, 3.39, 33.49], [5.34, 0.08, 33.5], [0.39, 3.39, 32.22], [3.69, 3.38, 32.26], [0.43, 5.03, 30.95], [3.65, 5.04, 31.03], [5.32, 5.05, 30.01], [5.33, 1.74, 48.84], [2.04, 0.26, 48.59], [2.04, 3.22, 48.58], [3.68, 0.08, 47.29], [3.69, 3.39, 47.29], [3.69, 1.73, 46.03], [0.39, 1.73, 46.03], [5.33, 1.74, 44.78], [2.04, 1.73, 44.78], [2.04, 0.08, 43.54], [2.04, 3.39, 43.54], [3.69, 0.08, 42.28], [3.69, 3.39, 42.28], [3.69, 1.74, 41.02], [0.39, 1.74, 41.02], [5.33, 1.74, 39.76], [2.04, 1.74, 39.76], [2.04, 0.08, 38.51], [2.04, 3.39, 38.51], [3.69, 0.08, 37.25], [3.69, 3.39, 37.25], [3.69, 1.74, 35.99], [0.39, 1.74, 35.99], [5.34, 1.74, 34.74], [2.04, 1.73, 34.74], [2.03, 0.08, 33.49], [2.03, 3.38, 33.5], [3.69, 0.08, 32.26], [0.39, 0.08, 32.21], [3.73, 1.73, 31.02], [0.35, 1.74, 30.96], [2.05, 1.74, 30.01]], "relaxed_positions_A": [[4.3, 3.22, 7.16], [6.16, 1.69, 7.32], [2.57, 4.85, 7.29], [0.42, 3.92, 8.16], [3.1, 1.19, 8.95], [5.28, 1.07, 9.12], [3.23, 5.64, 9.11], [5.39, 5.54, 9.39], [1.72, 2.58, 10.53], [5.9, 2.01, 10.89], [2.27, 5.0, 10.87], [4.2, 3.53, 12.03], [0.81, 0.22, 12.06], [2.74, 1.68, 13.15], [5.68, 5.32, 13.21], [3.27, 5.88, 13.68], [6.18, 2.18, 14.65], [1.76, 2.28, 14.9], [6.29, 4.33, 14.94], [1.87, 4.44, 15.2], [4.78, 0.73, 16.16], [2.37, 1.29, 16.64], [5.31, 4.94, 16.69], [0.66, 6.39, 17.79], [3.86, 3.08, 17.82], [5.79, 1.63, 18.92], [2.14, 4.6, 18.97], [6.32, 4.04, 19.45], [2.65, 1.13, 20.41], [4.81, 1.03, 20.67], [2.76, 5.59, 20.71], [4.92, 5.48, 20.97], [1.24, 2.57, 21.93], [5.42, 2.01, 22.41], [1.77, 4.98, 22.46], [3.71, 3.53, 23.55], [0.32, 0.22, 23.59], [2.16, 1.73, 24.68], [5.34, 5.18, 24.67], [3.0, 6.0, 25.06], [5.79, 2.32, 26.65], [1.37, 2.35, 26.54], [5.98, 4.5, 26.55], [1.58, 4.53, 26.7], [5.35, 1.45, 28.99], [2.41, 1.34, 28.04], [4.97, 5.52, 28.05], [2.03, 5.46, 29.04], [2.04, 5.05, 48.84], [5.33, 3.57, 48.59], [5.33, 6.53, 48.59], [0.39, 3.39, 47.29], [0.39, 0.08, 47.29], [0.4, 5.04, 46.04], [3.68, 5.04, 46.04], [2.04, 5.04, 44.78], [5.33, 5.04, 44.79], [5.33, 3.39, 43.54], [5.33, 0.08, 43.54], [0.39, 3.39, 42.28], [0.39, 0.08, 42.28], [0.39, 5.04, 41.03], [3.68, 5.04, 41.03], [2.04, 5.04, 39.77], [5.33, 5.04, 39.77], [5.33, 3.39, 38.51], [5.33, 0.08, 38.51], [0.39, 3.39, 37.25], [0.39, 0.08, 37.25], [0.39, 5.04, 36.0], [3.68, 5.04, 36.0], [2.04, 5.04, 34.74], [5.33, 5.05, 34.74], [5.34, 3.39, 33.49], [5.34, 0.09, 33.49], [0.39, 3.39, 32.23], [3.68, 3.39, 32.26], [0.42, 5.04, 30.95], [3.63, 5.05, 31.01], [5.3, 5.05, 30.01], [5.33, 1.74, 48.84], [2.03, 0.26, 48.59], [2.04, 3.22, 48.59], [3.68, 0.08, 47.29], [3.69, 3.39, 47.29], [3.69, 1.74, 46.04], [0.39, 1.74, 46.04], [5.33, 1.74, 44.78], [2.04, 1.74, 44.79], [2.04, 0.08, 43.54], [2.04, 3.39, 43.54], [3.68, 0.08, 42.28], [3.68, 3.39, 42.28], [3.68, 1.74, 41.03], [0.39, 1.74, 41.03], [5.33, 1.74, 39.77], [2.04, 1.74, 39.77], [2.04, 0.08, 38.51], [2.04, 3.39, 38.51], [3.68, 0.08, 37.25], [3.68, 3.39, 37.25], [3.68, 1.74, 36.0], [0.39, 1.74, 36.0], [5.33, 1.74, 34.74], [2.03, 1.73, 34.74], [2.03, 0.08, 33.49], [2.03, 3.39, 33.49], [3.69, 0.09, 32.26], [0.39, 0.09, 32.22], [3.74, 1.74, 31.0], [0.36, 1.74, 30.95], [2.06, 1.75, 30.01]], "largest_force_eV_per_A": 0.066}, "notes_on_the_results": {"warnings": ["Ag₂SiS₃'s bare levels, and so the dipole, are those of its partly filled plane, and may be far from a real surface's. So may the line-up, where the crystals hardly bond.", "BeS's bare levels, and so the dipole, are those of its partly filled plane, and may be far from a real surface's. So may the line-up, where the crystals hardly bond.", "The joined cell has rearranged, moving an atom of Ag in Ag₂SiS₃ by 2.1 Å, and another search could end elsewhere."]}, "run_times": ["structure search with the learned potential PET-MAD and D3 (112 atoms): 203 s on 16 vCPUs (Intel Xeon).", "r²SCAN+rVV10 potentials and edges of a bulk crystal in our DFT code, 2 runs (2 to 24 atoms): 4 to 13 s each on 16 vCPUs (AMD EPYC).", "HSE06 band edges of a bulk crystal in our DFT code (24 atoms): 30 s on 60 vCPUs (AMD EPYC).", "HSE06 band edges of a bulk crystal in our DFT code (2 atoms): 6 s on 16 vCPUs (AMD EPYC).", "r²SCAN+rVV10 relaxation of a slab in our DFT code, 7 runs (48 to 112 atoms): 50 to 695 s each on 16 vCPUs (AMD EPYC, Intel Xeon).", "r²SCAN+rVV10 single point of a slab in our DFT code, 7 runs (48 to 112 atoms): 35 to 211 s each on 16 vCPUs (Intel Xeon)."]}